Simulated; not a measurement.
{"formula": "La2Al2GeS8", "space_group": "Cmc2_1", "property": "lattice thermal conductivity", "of": {"temperature_K": 300}, "method": {"name": "the phonons' Boltzmann equation with three-phonon, four-phonon and isotope scattering, and wave-like tunnelling between branches, on forces from r²SCAN", "program": "The DFT code, phono3py 4.13 and FourPhonon 1.3, with our own scripts for the force constants", "known_error": "In our test of r²SCAN near 300 K on 44 crystals that are bonded in three dimensions, it lay typically 13% above single crystals' measured values and 50% above polycrystals', and one in ten was off by a factor of 2."}, "notes": ["The crystal is taken as perfectly ordered, and any mixing of its elements on one kind of site, as in a solid solution, would usually lower the conductivity, and greatly if their masses differ widely.", "The conductivity is a mean over directions, for the perfect lattice as it is at 0 K, whether or not that survives to this temperature.", "The force constants were fitted to the forces in 70 randomly displaced supercells, with Born charges found by perturbation theory with r²SCAN.", "The strongest bonds set the cubic forces' share, which says little of a loosely held atom.", "The carriers' medians are weighted by the heat that each mode carries, and that of the free path needn't be the product of the other two. These medians follow whichever modes still carry the heat, so more scattering can raise them.", "Branches are counted from the lowest at each wavevector.", "The phonons' mesh has 270 wavevectors, and a listed mode's share of the heat is that of all its equivalent wavevectors together. The modes nearest Γ also stand for the longer waves that the mesh misses, so their shares, and those of the lowest frequencies, depend on the mesh.", "Tunnelling between branches is in the conductivity, and is left out of the shares of the heat and of the medians.", "Wavevectors q are in the reciprocal axes of the conventional cell.", "The remaining notes are on the crystal's structure and ground state.", "The gap in r²SCAN is typically 20 to 30% too narrow, by our tests."], "values": {"conductivity_W_per_m_K": 1.9, "conductivity_by_axis_W_per_m_K": {"a": 2.2, "b": 2.2, "c": 1.4}, "isotopically_pure_conductivity_W_per_m_K": 1.9, "conductivity_in_100_nm_grains_W_per_m_K": 1.3, "conductivity_by_axis_within_one_100_nm_grain_W_per_m_K": {"a": 1.4, "b": 1.6, "c": 0.92}, "frequency_below_which_heat_is_carried_in_100_nm_grains_cm-1": {"50%": 46, "90%": 162}, "percent_of_heat_by_the_lowest_three_branches_in_100_nm_grains": 62, "lattice_thermal_diffusivity_mm2_per_s": 1.2, "isochoric_heat_capacity_MJ_per_m3_K": 1.6, "heat_carriers": {"median_free_path_nm": 48, "median_speed_km_per_s": 2.4, "median_lifetime_ps": 16, "percent_of_heat_capacity_that_carries_half_the_heat": 0.39}, "frequency_below_which_heat_is_carried_cm-1": {"50%": 37, "90%": 119}, "percent_of_heat_by_frequency_cm-1": {"0 to 25": 29, "25 to 50": 42, "50 to 75": 13, "75 to 100": 4, "100 to 125": 2, "125 to 150": 2, "150 to 175": 1, "175 to 200": 1, "200 to 225": 0, "over 225": 5}, "percent_of_heat_by_branch": {"1": 21, "2": 31, "3": 23, "4": 3, "5": 2, "6": 2, "7 to 78": 19}, "modes_that_carry_the_most_heat": [{"branch": 3, "at": "q = (1/3, 0, 0)", "equivalent_wavevectors": 2, "frequency_cm-1": 34, "speed_km_per_s": 5.1, "lifetime_ps": 41, "percent_of_heat": 6.1}, {"branch": 3, "at": "q = (1/3, 0, 1/5)", "equivalent_wavevectors": 4, "frequency_cm-1": 40, "speed_km_per_s": 4.3, "lifetime_ps": 22, "percent_of_heat": 3.9}, {"branch": 2, "at": "q = (1/3, 0, 0)", "equivalent_wavevectors": 2, "frequency_cm-1": 19, "speed_km_per_s": 3.0, "lifetime_ps": 71, "percent_of_heat": 3.6}, {"branch": 2, "at": "q = (0, 1/9, 0)", "equivalent_wavevectors": 2, "frequency_cm-1": 19, "speed_km_per_s": 2.9, "lifetime_ps": 72, "percent_of_heat": 3.5}, {"branch": 2, "at": "q = (0, 1/9, 1/5)", "equivalent_wavevectors": 4, "frequency_cm-1": 24, "speed_km_per_s": 2.7, "lifetime_ps": 44, "percent_of_heat": 3.0}, {"branch": 3, "at": "q = (0, 1/9, 0)", "equivalent_wavevectors": 2, "frequency_cm-1": 33, "speed_km_per_s": 5.1, "lifetime_ps": 20, "percent_of_heat": 2.9}, {"branch": 2, "at": "q = (0, 0, 1/5)", "equivalent_wavevectors": 2, "frequency_cm-1": 15, "speed_km_per_s": 2.5, "lifetime_ps": 83, "percent_of_heat": 2.6}, {"branch": 3, "at": "q = (1/3, 1/9, 0)", "equivalent_wavevectors": 4, "frequency_cm-1": 47, "speed_km_per_s": 4.4, "lifetime_ps": 13, "percent_of_heat": 2.5}], "heat_capacity_weighted_anharmonic_linewidth_percent_of_frequency": 1.7, "cubic_forces_at_classical_thermal_displacements_percent_of_harmonic": 17, "four_phonon_percent_of_heat_carrying_phonons_scattering": 5, "tunnelling_percent_of_conductivity": 10}, "structure": {"cell": {"a": 17.71, "b": 5.822, "c": 11.518}, "sites": [["La", "8b", 0.1381, 0.0388, 0], ["Al", "8b", 0.1937, 0.4937, 0.2923], ["Ge", "4a", 0, 0.4215, 0.726], ["S", "4a", 0, 0.2035, 0.5706], ["S", "4a", 0, 0.2334, 0.8921], ["S", "8b", 0.0919, 0.3101, 0.2235], ["S", "8b", 0.1902, 0.1327, 0.7423], ["S", "8b", 0.1916, 0.4642, 0.4835]], "relaxed_in": "r²SCAN", "starting_structure": "a guess, made by putting other elements into another crystal's structure, and relaxing or resizing it with learned potentials"}, "ground_state": {"method": "r²SCAN", "program": "dft", "energy_above_hull_meV_per_atom": 0, "magnetic_order": "none"}, "notes_on_the_results": {"notes": ["The conductivity would be 5% higher without four-phonon scattering, and unchanged in the relaxation-time approximation.", "Our own correction for the longest sound waves, which phono3py's mesh samples poorly, gives 17% of the conductivity.", "The grains' walls are taken to scatter every phonon. The conductivity in grains includes 0.20 W/(m K) of tunnelling, which was calculated again with the walls' scattering added to the modes' widths. The values by axis within one grain include tunnelling.", "Tunnelling isn't calculated again for the mean values without four-phonon scattering and with one isotope of each element, but is held at 0.20 W/(m K).", "By the fitted force constants, the lowest optical mode at Γ is 47 cm⁻¹, with 72% of its kinetic energy on La and 19% on S; and the lowest mode of the waves that double the cell, at q = (0, 0, 1/2), is 31 cm⁻¹, moving the atoms mostly along b, with 48% of its kinetic energy on La, 34% on S and 13% on Ge. Under 40 cm⁻¹ the fit can be off by tens of cm⁻¹, and can hide a weak instability. A mode can be low because its atoms are heavy, so these shares needn't show which atom is held most loosely.", "A separate calculation of its harmonic spectrum, by frozen waves, found no imaginary mode at its own wavevectors."]}, "run_times": {"this_property": ["Drawing of randomly displaced supercells: 2 s on 4 vCPUs (AMD EPYC).", "r²SCAN single point, 74 runs: from 13 s (78 atoms, 4 k-points) to 78 s (130 atoms, 2×2×2 k-mesh) on 16 vCPUs (AMD EPYC), summing to 34 min.", "r²SCAN DFPT permittivity and Born charges with their ground state (26 atoms, 45 k-points, further k-points of its own for the field's response): 48 s on 16 vCPUs (AMD EPYC).", "phono3py and FourPhonon, phonon Boltzmann transport with three-phonon scattering and randomly sampled four-phonon processes, after a fit of force constants to given forces (26 atoms, 270 three-phonon q-points): 5.8 min on 16 vCPUs (Intel Xeon).", "Together these used 11 vCPU-hours."]}}